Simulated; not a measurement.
{"formula": "La2Au6Al3", "space_group": "R-3c", "property": "orbital make-up of the electronic states", "method": {"name": "r²SCAN, with Löwdin's projections of the states", "program": "our DFT code", "known_error": "In our tests on 61 crystals, our DFT code and VASP agreed within 0.05 eV on a centre and 1 point on a share nine times in ten, but another choice of orbitals often changes a share by 10 to 60% of itself, and typically moves a centre by 0.1 eV, or by 0.3 for an early metal's d and 0.7 for a metal's p."}, "notes": ["Our DFT code projects the states on free atoms' orbitals, made orthogonal by Löwdin's method, and our own script averages over energy, so counts and shares are approximate.", "A shell's centre is the mean energy of the middle 80% of its filled states, over all its element's atoms, and its marks are the means around their 10% and 90% points. Its count includes its share of the bonds, so a formally empty shell has one too.", "Energies are from the Fermi level, and states are counted down to −12 eV, or −17 for La 5d and Al 3p. A shell may have gaps between its marks, so its centre is a mean and needn't be a level. Weight in a distant band can pull a mark far out, and the centre too.", "Densities of states are of both spins, and are converged to about 5%, except beside narrow peaks and in dips. Those at the Fermi level are averaged over about 0.1 eV, so beside a steep edge they take in its tail.", "The rest of the states lies in shells that aren't named, such as most elements' outer s, or in no orbital, as between the atoms. Most metals' empty p shells aren't projected on, so their neighbours' counts and shares take in part of that weight.", "The d shell of La is wide enough to take in part of the neighbours' states, so its weight in the filled states and at the Fermi level can be too high.", "The f shell of La is empty in the free atom, so its count is mixed in from other states, and its weight in the filled states and at the Fermi level depends much on the projection.", "These states are calculated without spin–orbit coupling, which would split Au 5d."], "values": {"filled_shells": {"La 5d": {"electrons_per_atom": 2.2, "centre_eV": -2.76, "lower_mark_eV": -6.6, "upper_mark_eV": -0.2}, "La 4f": {"electrons_per_atom": 0.2, "centre_eV": -2.43, "lower_mark_eV": -5.9, "upper_mark_eV": -0.2}, "Au 5d": {"electrons_per_atom": 9.6, "centre_eV": -5.12, "lower_mark_eV": -6.4, "upper_mark_eV": -3.6}, "Al 3p": {"electrons_per_atom": 2.5, "centre_eV": -3.68, "lower_mark_eV": -7.5, "upper_mark_eV": -0.5}}, "states_at_the_fermi_level_per_eV_per_atom": 0.5, "mean_states_per_eV_per_atom_in_ranges_from_the_fermi_level": {"−1.5 to 0 eV": 0.41, "−0.3 to 0 eV": 0.41, "0 to 0.3 eV": 0.53, "0 to 1.5 eV": 0.37}, "shares_at_the_fermi_level_percent": {"La 5d": 42, "Al 3p": 20, "Au 5d": 8, "La 4f": 4, "the rest": 26}, "states_at_the_fermi_level_per_eV_per_atom_of_its_element": {"La 5d": 1.17, "La 4f": 0.11, "Au 5d": 0.072, "Al 3p": 0.37}}, "structure": {"cell": {"a": 8.443, "c": 21.639}, "sites": [["La", "12c", 0, 0, 0.0911], ["Au", "36f", 0.0158, 0.3692, 0.3488], ["Al", "18e", 0.1907, 0, 0.25]], "relaxed_in": "r²SCAN", "starting_structure": "a guess, made by putting other elements into another crystal's structure, and relaxing or resizing it with learned potentials"}, "ground_state": {"method": "r²SCAN", "program": "our DFT code", "energy_above_hull_meV_per_atom": 0, "magnetic_order": "none"}, "notes_on_the_results": {"notes": ["Within 1.5 eV of the Fermi level the density of states, per eV and atom and averaged over about 0.1 eV, is highest (0.57) at the upper end of that range. Within 1.5 eV of the Fermi level it is lowest (0.21) at +1.10 eV."]}, "run_times": {"this_property": ["Our DFT code, r²SCAN single point with density of states (22 atoms, 5×5×5 k-mesh, 10×10×10 k-mesh for the density of states): 1.7 min on 16 vCPUs (Intel Xeon)."]}}